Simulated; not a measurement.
{"subject": "Diffusion of H as an interstitial along the (011) twin boundary of NiSi (MnP type)", "series": ["Interstitials diffusing along the (011) twin boundary of NiSi (MnP type), in which the moving element changes", "Diffusion of H as an interstitial along grain boundaries of NiSi (MnP type), in which the boundary changes"], "method": "Plane-wave PAW r²SCAN, at a cutoff of 510 eV, with no spin–orbit coupling, zero-point energy, tunnelling or entropy. The periodic cell has 160 sites and one defect, 8.3 Å from its images. Its size is fixed, as are the atoms at its second boundary, 14.4 Å away. The perfect crystal's cell has 96 sites, and meshes that are about as dense. A learned potential proposed the defect's forms and the hops between them, some of several atoms at once, within about 4.5 Å of the boundary. An optimiser of ours then relaxed on r²SCAN's forces the forms that might be lowest, and the forms and saddles of the lowest routes, aiming at 0.03 eV/Å, on 6 k-points and with a Gaussian smearing of 0.25 eV. Those runs had no spin. Hops in which atoms pass from site to site in a ring round the cell, or that take an antisite about half its width from the rest of the defect, were left out. Each relaxed hop was traced from end to end, in steps that move no atom by more than about 0.7 Å, so a short one may have no points but its ends and its top. No frequencies were calculated. Each energy is a single point on 31 k-points, with a search for lower electronic states, extrapolated from a smearing of 0.15 eV. There the program solves a few k-points and interpolates to the rest, and the search's trials take a coarser mesh. The other methods are such single points on r²SCAN's deciding structures, on 31 k-points, scaled to their own volume of NiSi: PBEsol (480 eV, lengths × 0.9978) and RPBE (480 eV, lengths × 1.0162). Lengths, charges and moments are r²SCAN's. A route is a chain of hops that carries H on without end, at least partly along the named direction, and its migration barrier is its highest point over that defect's lowest form. Each migration barrier counts from the lowest state in its own cell, so where the boundary binds the mover it can have a higher one than the crystal and still carry more.", "known_errors": "In random cases without a gap, a second search, twice as hard and on another potential, changed the easiest direction's value by 0.03 eV on average (2% of the mean value), and by over 0.1 eV in 4 of 32, and the other direction's by 0.02 eV on average (1% of the mean value), and by over 0.1 eV in 3 of 32. In tests, mostly of metals' grain boundaries, a new search in a cell of about twice the area changed the easiest direction's value by 0.15 eV on average (8% of the mean value), and by over 0.1 eV in 7 of 12, and the other direction's by 0.13 eV on average (6% of the mean value), and by over 0.1 eV in 3 of 11. One ordered boundary or interface at 0 K isn't a real one, which is more disordered and has many routes.", "lab_check": "Too few measurements could be compared to pass or fail our migration barriers in conducting compounds. The mean error of r²SCAN was 1.56 eV for 3 loosely measured activation energies of guests in films of TiN (205% of their size, with all of ours too high). Such measurements disagree widely, and a film may have open gaps between its grains.", "clean_boundary": {"method": "r²SCAN", "crystal": "MnP type", "disorientation_deg": 62.13, "energy_J_m2": 0.279, "excess_volume_A": 0.04, "work_of_separation_J_m2": 3.16, "roomiest_hole_radius_A": 1.95, "roomiest_hole_radius_in_the_bulk_A": 1.93, "repeat_in_coincidence_cells": 1, "found_by": "A search of 854 trials on interatomic potentials, ranked by the learned PET-MAD, varied the grains' slide, the boundary's number of atoms and its repeat, at the crystal's composition. r²SCAN relaxed the lowest candidates, and this is the lowest of those that ended soundly, or the simplest that ties with it."}, "in_the_perfect_crystal": [{"defect": "H as an interstitial", "searched": {"PET-MAD": {"starts": 49, "forms": 7, "paths": 80}, "r²SCAN": {"forms": 1, "paths": 1, "further_tops_looked_at": 3}}, "forms": [{"form": "A", "H": {"neighbours_A": {"Ni": [1.67, 1.74, 1.74], "Si": [1.89, 2.0]}, "next_atom_beyond_those_A": 2.55, "Voronoi_volume_A3": 7.3, "Bader_charge_e": -0.3}, "over_the_lowest_form_eV": {"r²SCAN": 0.0}}], "main_hops": [{"hop": 1, "between_forms": ["A", "A"], "atoms_that_move_A": [["H", 2.07]], "H_at_the_top": {"neighbours_A": {"Ni": [1.53, 1.53]}, "next_atom_beyond_those_A": 1.83, "Voronoi_volume_A3": 8.0, "Bader_charge_e": -0.36}, "top_over_its_two_ends_eV": {"r²SCAN": [0.27, 0.27]}, "top_over_the_lowest_form_eV": {"r²SCAN": 0.27}}], "lowest_route_in_any_direction": {"hops_in_a_repeat": 2, "repeat_A": 3.34, "highest_hop": 1, "migration_barrier_eV": {"r²SCAN": 0.27, "PBEsol": 0.33, "RPBE": 0.26}}}], "at_the_boundary": [{"defect": "H as an interstitial", "searched": {"PET-MAD": {"starts": 78, "forms": 28, "paths": 556}, "r²SCAN": {"forms": 6, "paths": 4, "further_tops_looked_at": 17}}, "forms": [{"form": "A", "H": {"height_A": 1.85, "neighbours_A": {"Ni": [1.66, 1.72, 1.94], "Si": [1.84, 2.09]}, "next_atom_beyond_those_A": 2.5, "Voronoi_volume_A3": 7.8, "Bader_charge_e": -0.31}, "over_the_lowest_form_eV": {"r²SCAN": 0.0}}, {"form": "B", "H": {"height_A": 1.81, "neighbours_A": {"Ni": [1.68, 1.75, 1.86], "Si": [1.85, 2.08]}, "next_atom_beyond_those_A": 2.49, "Voronoi_volume_A3": 7.7, "Bader_charge_e": -0.3}, "over_the_lowest_form_eV": {"r²SCAN": 0.0}}, {"form": "C", "H": {"height_A": 1.0, "neighbours_A": {"Ni": [1.68, 1.7, 1.75], "Si": [1.89]}, "next_atom_beyond_those_A": 2.27, "Voronoi_volume_A3": 7.6, "Bader_charge_e": -0.29}, "over_the_lowest_form_eV": {"r²SCAN": 0.02}}, {"form": "D", "H": {"height_A": 1.4, "neighbours_A": {"Ni": [1.62, 1.64], "Si": [1.89, 2.0]}, "next_atom_beyond_those_A": 2.45, "Voronoi_volume_A3": 8.4, "Bader_charge_e": -0.28}, "over_the_lowest_form_eV": {"r²SCAN": 0.03}}, {"form": "E", "H": {"height_A": 0.6, "neighbours_A": {"Ni": [1.58, 1.6], "Si": [1.77]}, "next_atom_beyond_those_A": 2.12, "Voronoi_volume_A3": 8.3, "Bader_charge_e": -0.33}, "over_the_lowest_form_eV": {"r²SCAN": 0.15}}], "main_hops": [{"hop": 1, "between_forms": ["C", "B"], "atoms_that_move_A": [["H", 1.76]], "H_at_the_top": {"height_A": 1.18, "neighbours_A": {"Ni": [1.63, 1.64]}, "next_atom_beyond_those_A": 1.91, "Voronoi_volume_A3": 8.1, "Bader_charge_e": -0.27}, "top_over_its_two_ends_eV": {"r²SCAN": [0.04, 0.07]}, "top_over_the_lowest_form_eV": {"r²SCAN": 0.07}}, {"hop": 2, "between_forms": ["E", "B"], "atoms_that_move_A": [["H", 1.7]], "H_at_the_top": {"height_A": 0.89, "neighbours_A": {"Ni": [1.53], "Si": [1.83, 1.86]}, "next_atom_beyond_those_A": 2.2, "Voronoi_volume_A3": 8.5, "Bader_charge_e": -0.33}, "top_over_its_two_ends_eV": {"r²SCAN": [0.22, 0.36]}, "top_over_the_lowest_form_eV": {"r²SCAN": 0.37}}, {"hop": 3, "between_forms": ["C", "C"], "atoms_that_move_A": [["H", 2.02]], "H_at_the_top": {"height_A": 0.1, "neighbours_A": {"Ni": [1.51, 1.52], "Si": [1.67]}, "next_atom_beyond_those_A": 2.3, "Voronoi_volume_A3": 8.2, "Bader_charge_e": -0.5}, "top_over_its_two_ends_eV": {"r²SCAN": [0.42, 0.42]}, "top_over_the_lowest_form_eV": {"r²SCAN": 0.44}}, {"hop": 4, "between_forms": ["E", "C"], "atoms_that_move_A": [["H", 1.97]], "H_at_the_top": {"height_A": 0.69, "neighbours_A": {"Ni": [1.48]}, "next_atom_beyond_those_A": 1.85, "Voronoi_volume_A3": 7.6, "Bader_charge_e": -0.27}, "top_over_its_two_ends_eV": {"r²SCAN": [0.31, 0.44]}, "top_over_the_lowest_form_eV": {"r²SCAN": 0.46}}], "lowest_route_along_[100]": {"hops_in_a_repeat": 8, "repeat_A": {"[100]": 5.11, "[01-1]": 6.5}, "highest_hop": 4, "migration_barrier_eV": {"r²SCAN": 0.46, "PBEsol": 0.54, "RPBE": 0.42}}, "lowest_route_along_[01-1]": {"hops_in_a_repeat": 8, "repeat_A": {"[100]": 5.11, "[01-1]": 6.5}, "highest_hop": 4, "migration_barrier_eV": {"r²SCAN": 0.46, "PBEsol": 0.54, "RPBE": 0.42}}}], "result": {"in the perfect crystal": {"migration_barrier_eV": {"r²SCAN": 0.27, "PBEsol": 0.33, "RPBE": 0.26}}, "along [100]": {"migration_barrier_eV": {"r²SCAN": 0.46, "PBEsol": 0.54, "RPBE": 0.42}}, "along [01-1]": {"migration_barrier_eV": {"r²SCAN": 0.46, "PBEsol": 0.54, "RPBE": 0.42}}, "segregation_energy_eV_negative_if_bound": {"r²SCAN": -0.12, "PBEsol": -0.11, "RPBE": -0.11}, "easiest_top_over_the_lowest_state_in_the_perfect_crystal_eV": {"r²SCAN": 0.34, "PBEsol": 0.42, "RPBE": 0.31}, "easiest_direction_less_the_perfect_crystal_eV": {"r²SCAN": 0.19, "PBEsol": 0.21, "RPBE": 0.16}, "agreement": "The methods agree on the sign. In r²SCAN, PBEsol and RPBE the migration barrier is higher along the boundary. They span 0.05 eV, or 24% of the largest.", "with_the_segregation_energy_counted": {"about": "That difference plus the segregation energy is the change in the activation energy of the flux that this defect carries, while it's dilute and in equilibrium with the perfect crystal. A strongly bound one soon fills its sites, and then gains less. Another defect may carry more.", "easiest_direction_less_the_perfect_crystal_eV": {"r²SCAN": 0.07, "PBEsol": 0.09, "RPBE": 0.05}, "agreement": "In r²SCAN and PBEsol that flux has a higher activation energy along the boundary. In RPBE the difference is within 0.05 eV of zero. They span 0.04 eV, or 44% of the largest."}, "log10_rates": {"about": "The common logarithm of (kT/h) exp(−E/kT), per second, with that migration barrier as E. The prefactor is assumed, and entropies and correlation are left out, so it may be off by a few powers of ten. It's for a defect that is already there.", "at_100_C": {"easiest direction": {"r²SCAN": 6.7, "PBEsol": 5.6, "RPBE": 7.2, "spread": 1.6}, "perfect crystal": {"r²SCAN": 9.2, "PBEsol": 8.4, "RPBE": 9.4, "spread": 1.0}}, "at_400_C": {"easiest direction": {"r²SCAN": 9.7, "PBEsol": 9.1, "RPBE": 10.0, "spread": 0.9}, "perfect crystal": {"r²SCAN": 11.1, "PBEsol": 10.7, "RPBE": 11.2, "spread": 0.5}}}}, "structures": {"of": "H as an interstitial, at the boundary, relaxed in r²SCAN", "cell_A": [[5.111, 6.4961, 0.0], [-5.111, 6.4961, 0.0], [0.0, 0.0, 28.746]], "boundary_at_z_A": 14.37, "symbols": "Ni Ni Ni Ni Si Si Si Si Si Si Si Si Ni Ni Ni Ni Si Si Si Si Si Si Si Si Ni Ni Ni Ni Si Si Si Si Ni Ni Ni Ni Si Si Si Si Ni Ni Ni Ni Si Si Si Si Ni Ni Ni Ni Si Si Si Si Ni Ni Ni Ni Si Si Si Si Ni Ni Ni Ni Si Si Si Si Ni Ni Ni Ni Si Si Si Si Ni Ni Ni Ni Si Si Si Si Ni Ni Ni Ni Ni Ni Ni Ni Si Si Si Si Ni Ni Ni Ni Si Si Si Si Ni Ni Ni Ni Si Si Si Si Ni Ni Ni Ni Si Si Si Si Ni Ni Ni Ni Si Si Si Si Ni Ni Ni Ni Si Si Si Si Ni Ni Ni Ni Si Si Si Si Ni Ni Ni Ni Si Si Si Si Ni Ni Ni Ni H", "lowest_form_A": [[1.28, 5.98, 0.0], [3.83, 2.73, 0.0], [3.83, 5.33, 0.0], [1.28, 2.09, 0.0], [4.71, 0.76, 0.95], [0.4, 4.01, 0.95], [2.26, 5.54, 1.96], [2.85, 2.29, 1.96], [4.82, 2.29, 26.79], [0.29, 5.54, 26.79], [2.96, 0.76, 27.8], [2.15, 4.01, 27.8], [1.28, 12.48, 0.0], [3.83, 9.23, 0.0], [3.83, 11.83, 0.0], [1.28, 8.58, 0.0], [4.71, 7.26, 0.95], [0.4, 10.51, 0.95], [2.26, 12.04, 1.96], [2.85, 8.79, 1.96], [4.82, 8.79, 26.79], [0.29, 12.04, 26.79], [2.96, 7.26, 27.8], [2.15, 10.51, 27.8], [1.22, 0.96, 2.68], [3.89, 4.21, 2.68], [3.79, 0.42, 3.07], [1.32, 3.66, 3.07], [0.34, 5.59, 3.84], [4.76, 2.34, 3.84], [2.92, 3.99, 4.78], [2.18, 0.74, 4.78], [3.86, 5.94, 5.58], [1.24, 2.69, 5.58], [3.79, 2.11, 5.92], [1.31, 5.35, 5.92], [4.74, 4.05, 6.7], [0.36, 0.81, 6.68], [2.91, 5.69, 7.66], [2.19, 2.44, 7.66], [1.23, 4.39, 8.44], [3.86, 1.14, 8.43], [1.3, 0.56, 8.77], [3.78, 3.81, 8.78], [4.74, 5.75, 9.57], [0.36, 2.5, 9.58], [2.18, 4.17, 10.52], [2.86, 0.92, 10.49], [1.24, 6.1, 11.34], [3.85, 2.86, 11.29], [3.77, 5.54, 11.67], [1.33, 2.3, 11.69], [0.28, 4.21, 12.44], [4.64, 1.0, 12.34], [2.2, 5.68, 13.48], [2.95, 2.51, 13.45], [3.85, 0.53, 14.36], [1.27, 3.76, 14.4], [1.28, 1.16, 14.38], [3.85, 4.4, 14.43], [0.39, 5.74, 15.34], [4.73, 2.46, 15.34], [2.86, 0.94, 16.34], [2.26, 4.2, 16.36], [3.9, 5.52, 17.08], [1.23, 2.27, 17.08], [1.32, 6.07, 17.46], [3.8, 2.82, 17.45], [4.76, 0.89, 18.23], [0.36, 4.14, 18.23], [2.19, 2.5, 19.18], [2.93, 5.74, 19.18], [1.25, 0.55, 19.98], [3.88, 3.8, 19.97], [1.32, 4.38, 20.32], [3.8, 1.13, 20.31], [0.37, 2.43, 21.09], [4.75, 5.68, 21.09], [2.2, 0.8, 22.05], [2.92, 4.05, 22.05], [3.88, 2.1, 22.83], [1.24, 5.35, 22.83], [3.8, 5.94, 23.16], [1.32, 2.69, 23.16], [0.37, 0.74, 23.96], [4.74, 3.99, 23.96], [2.9, 2.34, 24.91], [2.21, 5.59, 24.91], [3.87, 0.42, 25.68], [1.24, 3.66, 25.68], [1.34, 0.96, 26.06], [3.78, 4.21, 26.06], [1.22, 7.46, 2.68], [3.89, 10.71, 2.68], [3.79, 6.91, 3.07], [1.32, 10.16, 3.07], [0.34, 12.09, 3.84], [4.76, 8.84, 3.84], [2.92, 10.49, 4.78], [2.18, 7.24, 4.78], [3.87, 12.44, 5.58], [1.24, 9.19, 5.58], [3.79, 8.6, 5.92], [1.31, 11.85, 5.92], [4.74, 10.55, 6.7], [0.36, 7.3, 6.7], [2.91, 12.18, 7.66], [2.19, 8.94, 7.66], [1.23, 10.88, 8.44], [3.87, 7.63, 8.42], [1.31, 7.06, 8.79], [3.79, 10.3, 8.78], [4.74, 12.25, 9.57], [0.35, 9.01, 9.56], [2.19, 10.65, 10.52], [2.93, 7.4, 10.49], [1.23, 12.57, 11.31], [3.86, 9.33, 11.31], [3.77, 12.02, 11.66], [1.31, 8.77, 11.68], [0.28, 10.71, 12.44], [4.81, 7.46, 12.41], [2.16, 12.23, 13.43], [2.98, 9.01, 13.45], [3.84, 7.02, 14.39], [1.28, 10.26, 14.38], [1.32, 7.65, 14.44], [3.84, 10.91, 14.41], [0.41, 12.23, 15.34], [4.72, 8.98, 15.35], [2.86, 7.44, 16.36], [2.26, 10.69, 16.35], [3.9, 12.01, 17.09], [1.23, 8.77, 17.09], [1.33, 12.57, 17.46], [3.8, 9.32, 17.46], [4.77, 7.39, 18.23], [0.36, 10.64, 18.23], [2.19, 8.99, 19.18], [2.93, 12.24, 19.18], [1.25, 7.04, 19.97], [3.88, 10.29, 19.98], [1.32, 10.88, 20.32], [3.8, 7.63, 20.31], [0.36, 8.93, 21.09], [4.75, 12.18, 21.09], [2.2, 7.3, 22.05], [2.92, 10.55, 22.06], [3.88, 8.6, 22.83], [1.24, 11.85, 22.83], [3.8, 12.43, 23.17], [1.32, 9.19, 23.16], [0.37, 7.24, 23.96], [4.74, 10.48, 23.96], [2.9, 8.84, 24.91], [2.21, 12.09, 24.91], [3.87, 6.91, 25.68], [1.24, 10.16, 25.68], [1.34, 7.46, 26.06], [3.78, 10.71, 26.06], [1.36, 7.34, 12.52]], "top_of_the_easiest_route_A": [[1.28, 5.98, 0.0], [3.83, 2.73, 0.0], [3.83, 5.33, 0.0], [1.28, 2.09, 0.0], [4.71, 0.76, 0.95], [0.4, 4.01, 0.95], [2.26, 5.54, 1.96], [2.85, 2.29, 1.96], [4.82, 2.29, 26.79], [0.29, 5.54, 26.79], [2.96, 0.76, 27.8], [2.15, 4.01, 27.8], [1.28, 12.48, 0.0], [3.83, 9.23, 0.0], [3.83, 11.83, 0.0], [1.28, 8.58, 0.0], [4.71, 7.26, 0.95], [0.4, 10.51, 0.95], [2.26, 12.04, 1.96], [2.85, 8.79, 1.96], [4.82, 8.79, 26.79], [0.29, 12.04, 26.79], [2.96, 7.26, 27.8], [2.15, 10.51, 27.8], [1.22, 0.96, 2.68], [3.89, 4.21, 2.68], [3.79, 0.42, 3.07], [1.31, 3.66, 3.07], [0.34, 5.59, 3.84], [4.76, 2.34, 3.84], [2.92, 3.99, 4.78], [2.18, 0.74, 4.78], [3.86, 5.94, 5.58], [1.24, 2.69, 5.58], [3.79, 2.11, 5.92], [1.31, 5.36, 5.92], [4.74, 4.05, 6.69], [0.36, 0.81, 6.69], [2.91, 5.69, 7.66], [2.19, 2.44, 7.66], [1.23, 4.39, 8.43], [3.86, 1.14, 8.43], [1.31, 0.55, 8.77], [3.79, 3.8, 8.77], [4.74, 5.75, 9.56], [0.36, 2.5, 9.56], [2.19, 4.14, 10.51], [2.89, 0.9, 10.52], [1.22, 6.08, 11.27], [3.86, 2.83, 11.29], [3.77, 5.52, 11.65], [1.33, 2.28, 11.67], [0.26, 4.19, 12.4], [4.8, 0.96, 12.39], [2.14, 5.7, 13.34], [2.94, 2.48, 13.41], [3.82, 0.52, 14.36], [1.28, 3.77, 14.36], [1.27, 1.16, 14.39], [3.83, 4.41, 14.38], [0.38, 5.74, 15.31], [4.72, 2.48, 15.32], [2.85, 0.94, 16.34], [2.26, 4.18, 16.35], [3.91, 5.48, 17.15], [1.23, 2.27, 17.08], [1.33, 6.08, 17.43], [3.8, 2.81, 17.45], [4.77, 0.89, 18.22], [0.37, 4.16, 18.23], [2.19, 2.5, 19.18], [2.92, 5.74, 19.2], [1.25, 0.54, 19.98], [3.88, 3.8, 19.97], [1.32, 4.38, 20.32], [3.8, 1.13, 20.3], [0.37, 2.43, 21.09], [4.76, 5.68, 21.09], [2.2, 0.8, 22.05], [2.93, 4.05, 22.05], [3.88, 2.1, 22.83], [1.24, 5.35, 22.83], [3.8, 5.94, 23.17], [1.32, 2.69, 23.16], [0.37, 0.74, 23.96], [4.74, 3.99, 23.96], [2.9, 2.34, 24.91], [2.21, 5.59, 24.91], [3.87, 0.42, 25.68], [1.24, 3.66, 25.68], [1.34, 0.96, 26.06], [3.78, 4.21, 26.06], [1.22, 7.46, 2.68], [3.89, 10.71, 2.68], [3.79, 6.91, 3.07], [1.31, 10.16, 3.07], [0.34, 12.09, 3.84], [4.76, 8.84, 3.84], [2.92, 10.49, 4.78], [2.18, 7.24, 4.78], [3.86, 12.44, 5.58], [1.24, 9.19, 5.58], [3.79, 8.6, 5.92], [1.31, 11.85, 5.92], [4.74, 10.55, 6.69], [0.36, 7.3, 6.69], [2.91, 12.18, 7.66], [2.18, 8.93, 7.66], [1.23, 10.88, 8.43], [3.87, 7.64, 8.43], [1.3, 7.05, 8.77], [3.79, 10.3, 8.77], [4.73, 12.24, 9.57], [0.36, 9.0, 9.57], [2.19, 10.65, 10.52], [2.9, 7.4, 10.51], [1.23, 12.57, 11.3], [3.86, 9.33, 11.28], [3.76, 12.03, 11.67], [1.32, 8.78, 11.67], [0.28, 10.7, 12.41], [4.8, 7.45, 12.39], [2.14, 12.23, 13.42], [2.95, 9.0, 13.4], [3.82, 7.05, 14.37], [1.27, 10.26, 14.38], [1.24, 7.65, 14.27], [3.82, 10.91, 14.37], [0.41, 12.22, 15.34], [4.72, 9.01, 15.34], [2.93, 7.47, 16.45], [2.27, 10.68, 16.33], [3.9, 12.02, 17.07], [1.23, 8.76, 17.06], [1.32, 12.56, 17.45], [3.82, 9.34, 17.47], [4.78, 7.38, 18.24], [0.38, 10.62, 18.23], [2.19, 9.0, 19.18], [2.93, 12.24, 19.18], [1.24, 7.05, 19.97], [3.88, 10.29, 19.98], [1.33, 10.88, 20.32], [3.8, 7.63, 20.32], [0.36, 8.93, 21.09], [4.75, 12.18, 21.09], [2.2, 7.3, 22.06], [2.93, 10.55, 22.06], [3.88, 8.6, 22.83], [1.25, 11.85, 22.83], [3.8, 12.43, 23.17], [1.32, 9.18, 23.16], [0.37, 7.24, 23.96], [4.74, 10.48, 23.96], [2.9, 8.84, 24.91], [2.21, 12.09, 24.91], [3.87, 6.91, 25.68], [1.24, 10.16, 25.68], [1.34, 7.46, 26.06], [3.78, 10.71, 26.06], [2.79, 6.25, 15.06]]}, "run_times": ["search for forms and paths on the learned potential PET-MAD (161 atoms): 5,384 s on 16 vCPUs (Intel Xeon).", "r²SCAN relaxations of forms, paths and saddles in the DFT code, 16 runs (97 to 161 atoms): 284 to 1,507 s each on 8 vCPUs (AMD EPYC, Intel Xeon).", "search for forms and paths on the learned potential PET-MAD, 7 runs (97 to 161 atoms): 2 to 928 s each on 8 vCPUs (AMD EPYC).", "r²SCAN single point, with a search for lower electronic states, in the DFT code, 9 runs (161 atoms): 44 to 51 s each on one H100.", "PBEsol stresses of the perfect crystal, for its lattice, in the DFT code (8 atoms): 54 s on 16 vCPUs (AMD EPYC).", "PBEsol single point, with a search for lower electronic states, in the DFT code, 5 runs (160 to 161 atoms): 24 to 26 s each on one H100.", "RPBE stresses of the perfect crystal, for its lattice, in the DFT code (8 atoms): 49 s on 16 vCPUs (AMD EPYC).", "RPBE single point, with a search for lower electronic states, in the DFT code, 5 runs (160 to 161 atoms): 25 to 30 s each on one H100.", "r²SCAN single point, with a search for lower electronic states, in the DFT code (160 atoms): 2,246 s on 16 vCPUs (Intel Xeon).", "r²SCAN single point, with a search for lower electronic states, in the DFT code, 3 runs (96 to 97 atoms): 517 to 554 s each on 8 vCPUs (AMD EPYC).", "PBEsol single point, with a search for lower electronic states, in the DFT code, 3 runs (96 to 97 atoms): 187 to 748 s each on 8 vCPUs (AMD EPYC, Intel Xeon).", "RPBE single point, with a search for lower electronic states, in the DFT code, 3 runs (96 to 97 atoms): 316 to 719 s each on 8 vCPUs (AMD EPYC, AMD EPYC 9755, Intel Xeon)."]}